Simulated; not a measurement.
{"series": "Adsorption of CF4 on wurtzite ZnO(10-10)", "what_changes": "how the surface is ended", "about": "These values are gathered from the members' own records, and the series may have further members that aren't given here. A pair of members is compared in the methods that have both. The methods disagree on it if two put it in opposite orders, each by more than any stated margin, and it's otherwise too close to tell if one is within that margin. Signs are counted likewise. A percentage is null where the mean size is within the margin. Agreement between methods doesn't show that they're right.", "quantities": [{"quantity": "adsorption energy, in eV", "methods_and_checks": ["Plane-wave PAW DFT, with one adsorbate in a periodic slab's cell. A learned potential proposed the poses, r²SCAN+rVV10 relaxed the best, and the other functionals took its lowest structure, which they relaxed again on metals and left as it was elsewhere, so another form may be lower in them. Each value is for the lowest structure found in which the adsorbate stays whole, counted from the clean slab and the free adsorbate, and is negative for binding. A member that reacted in every start, or in effect in its lowest structure, is missing. Reactions weren't searched for and no barrier was calculated, so a member with no remark on a lower product may be only metastable too. Members can also differ in their cell, as each one's coverage shows, and unlike surfaces in their slab's thickness and in how fully they're ended."], "members": [{"member": "bare wurtzite ZnO(10-10)", "note": "0.7 per nm²; no bond to the surface; its class is unchecked against measurements", "r²SCAN+rVV10": -0.34, "rev-vdW-DF2": -0.2, "RPBE-D3": -0.15, "HSE06-D3": -0.22, "ωB97M-V": -0.31}, {"member": "fluorinated wurtzite ZnO(10-10), with 11.9 F per nm²", "note": "0.7 per nm²; no bond to the surface; counted from a metastable form of the clean slab; its class is unchecked against measurements", "r²SCAN+rVV10": -0.33, "rev-vdW-DF2": -0.19, "RPBE-D3": -0.13, "HSE06-D3": -0.19, "ωB97M-V": -0.28}, {"member": "hydroxylated wurtzite ZnO(10-10), with 3.0 terminal OH, 3.0 bridging OH and 3.0 H₂O per nm²", "note": "0.7 per nm²; no bond to the surface; its class is unchecked against measurements", "r²SCAN+rVV10": -0.31, "rev-vdW-DF2": -0.2, "RPBE-D3": -0.17, "HSE06-D3": -0.19, "ωB97M-V": -0.28}], "agreement": {"margin": 0.05, "all methods": {"on_each_member's_sign": {"agree": 3, "disagree": 0}, "on_each_pair's_order": {"agree": 0, "disagree": 0, "too_close_to_tell": 3}}, "rev-vdW-DF2 against r²SCAN+rVV10": {"on_each_member's_sign": {"agree": 3, "disagree": 0}, "on_each_pair's_order": {"agree": 0, "disagree": 0, "too_close_to_tell": 3}, "mean_difference": 0.13, "mean_absolute_difference_as_percent_of_the_mean_size": 39.8, "mean_absolute_difference_in_changes_between_members_as_percent_of_their_mean_size": null}, "RPBE-D3 against r²SCAN+rVV10": {"on_each_member's_sign": {"agree": 3, "disagree": 0}, "on_each_pair's_order": {"agree": 0, "disagree": 0, "too_close_to_tell": 3}, "mean_difference": 0.177, "mean_absolute_difference_as_percent_of_the_mean_size": 54.1, "mean_absolute_difference_in_changes_between_members_as_percent_of_their_mean_size": null}, "HSE06-D3 against r²SCAN+rVV10": {"on_each_member's_sign": {"agree": 3, "disagree": 0}, "on_each_pair's_order": {"agree": 0, "disagree": 0, "too_close_to_tell": 3}, "mean_difference": 0.127, "mean_absolute_difference_as_percent_of_the_mean_size": 38.8, "mean_absolute_difference_in_changes_between_members_as_percent_of_their_mean_size": null}, "ωB97M-V against r²SCAN+rVV10": {"on_each_member's_sign": {"agree": 3, "disagree": 0}, "on_each_pair's_order": {"agree": 0, "disagree": 0, "too_close_to_tell": 3}, "mean_difference": 0.0367, "mean_absolute_difference_as_percent_of_the_mean_size": 11.2, "mean_absolute_difference_in_changes_between_members_as_percent_of_their_mean_size": null}}}]}